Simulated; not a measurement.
{"formula": "RaSrMgWO6", "space_group": "F-43m", "property": "orbital make-up of the electronic states", "method": {"name": "r²SCAN, with Löwdin's projections of the states", "program": "our DFT code", "known_error": "In our tests on 61 crystals, our DFT code and VASP agreed within 0.05 eV on a centre and 1 point on a share nine times in ten, but another choice of orbitals often changes a share by 10 to 60% of itself, and typically moves a centre by 0.1 eV, or by 0.3 for an early metal's d and 0.7 for a metal's p."}, "notes": ["Our DFT code projects the states on free atoms' orbitals, made orthogonal by Löwdin's method, and our own script averages over energy, so counts and shares are approximate.", "A shell's centre is the mean energy of the middle 80% of its filled states, over all its element's atoms, and its marks are the means around their 10% and 90% points. Its count includes its share of the bonds, so a formally empty shell has one too.", "What a shell has below the lowest energy that is counted, as in the 2s bands of N, O and F, is left out, so its count can be short.", "Energies are from the valence-band top, and states are counted down to −12 eV. A shell may have gaps between its marks, so its centre is a mean and needn't be a level. Weight in a distant band can pull a mark far out, and the centre too.", "The shares of the highest filled and the lowest empty state are means over any states that are degenerate with them. Those within 0.3 eV can differ, since a flatter band nearby can outweigh that state.", "The rest of the states lies in shells that aren't named, such as most elements' outer s, or in no orbital, as between the atoms. Most metals' empty p shells aren't projected on, so their neighbours' counts and shares take in part of that weight.", "The empty d shells of Ra and Sr are projected on for the shares, and not for the counts.", "The d shells of Ra and Sr are wide enough to take in part of the neighbours' states, so their weight in the filled states can be too high.", "These states are calculated without spin–orbit coupling, which would split W 5d.", "The remaining notes are on the crystal's structure and ground state.", "Nearly all the compounds of Ra from which the hull is built are copies of like elements' compounds, so a missing competing phase is likelier than usual.", "In a wide-gap oxide of Ti, V, Nb, Ta, Mo or W, the gap in r²SCAN is typically 0 to 15% below the measured edge of absorption, by our tests."], "values": {"filled_shells": {"W 5d": {"electrons_per_atom": 3.1, "centre_eV": -3.98, "lower_mark_eV": -5.2, "upper_mark_eV": -3.1}, "O 2p": {"electrons_per_atom": 5.1, "centre_eV": -1.99, "lower_mark_eV": -4.5, "upper_mark_eV": -0.4}}, "shares_within_0.3_eV_of_the_valence_band_top_percent": {"O 2p": 96, "Sr 4d": 1, "Ra 6d": 1, "the rest": 2}, "shares_within_0.3_eV_of_the_conduction_band_bottom_percent": {"W 5d": 64, "O 2p": 22, "Ra 6d": 5, "Sr 4d": 5, "the rest": 5}, "shares_of_the_highest_filled_state_percent": {"O 2p": 99, "the rest": 1}, "shares_of_the_lowest_empty_state_percent": {"W 5d": 68, "O 2p": 15, "Ra 6d": 6, "Sr 4d": 6, "the rest": 4}}, "structure": {"cell": {"a": 8.089}, "sites": [["Ra", "4a", 0, 0, 0], ["Sr", "4b", 0.5, 0.5, 0.5], ["Mg", "4c", 0.25, 0.25, 0.25], ["W", "4d", 0.75, 0.75, 0.75], ["O", "24g", 0.5115, 0.25, 0.25]], "relaxed_in": "r²SCAN", "starting_structure": "a guess, made by putting other elements into another crystal's structure, with its cell estimated from like compounds, by learned potentials and a fit to DFT's volumes"}, "ground_state": {"method": "r²SCAN", "program": "our DFT code", "energy_above_hull_meV_per_atom": 23, "magnetic_order": "none"}, "run_times": {"this_property": ["Our DFT code, r²SCAN single point with density of states, 2 runs (10 atoms, 6×6×6 k-mesh, 12×12×12 k-mesh for the density of states): 10 to 16 s each on 16 vCPUs.", "Of these, the runs added for the analysis of the shells (methods run: r²SCAN) used 2.7 vCPU-minutes.", "Of these, the runs added for the analysis of the band edges (methods run: r²SCAN) used 4.3 vCPU-minutes.", "A calculation may also rest on runs that weren't added for it."]}}